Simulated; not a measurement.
{"title": "Ordered monolayers of R–C≡CH (R = dodecyl) on Si(100)-(2×1), with one H on each dimer atom", "method": "Plane-wave PAW DFT in VASP 6.6.1, at 0 K with no vibrations. rev-vdW-DF2 relaxed the structures, and r²SCAN+rVV10, optB88-vdW and BEEF-vdW are single points on those. The three vdW-DFs use VASP's recommended PAW datasets at 500 eV, and r²SCAN+rVV10 harder ones at 600 eV. The single points have real-space projectors, a dipole correction and on a metal a finer mesh of k-points than the relaxations. Smearing is Gaussian, of 0.15 eV on a metal and otherwise 0.03, and energies are extrapolated to none. At each density, rigid molecules with extended chains were packed from random starts, the learned potential PET-MAD-S with D3 relaxed and varied the best of those, and DFT relaxed the lowest few. The free molecule is the lowest of up to four conformers, with its chain extended.", "known_errors": "This kind of calculation missed our marks against measured monolayers, each of which was compared at its measured density, or else at the one with the lowest energy per molecule. For 33 layers the change of work function was off by 0.5 to 0.6 eV (69 to 87%, by the functional), mostly too negative, which is about as poor as guessing one value. Only 8 of those were measured from a clean face, and there rev-vdW-DF2 was off by 0.4 eV (56%). The tilts of 22 were off by 23° (109%), mostly too large. The thicknesses of 13 were off by 18%, and the densities of 18 by 19%, both mostly too small. The energies are unchecked. A second, harder search of 55 random layers found a packing over 0.1 eV lower for 3 of them, by up to 0.3 eV (16%). It moved their changes of work function, which depend strongly on the packing, by about 0.14 eV (12%) on average, and by up to 1.6 eV. Finer k-points moved 16 layers' energies by at most 0.02 eV (0.3% on average). The layer is a perfect crystal with at most three molecules in its cell, on a flat face. So small a cell can space the heads unevenly, which overstates a layer's crowding. A real layer has disordered chains, domains and pinholes, and may rebuild the face, as thiolates do on Cu, Ag and Au by binding adatoms. The search started from the stated form of the head, with acidic protons free to move, so another form may be lower. No barrier to forming the layer, or to its falling apart, was calculated. The energies leave out the entropy that a gas loses on binding, and any solvent, so they don't by themselves say which density forms. ", "face": {"name": "Si(100)-(2×1), with one H on each dimer atom", "made": "The slab was cut from the bulk crystal, with 7 atomic layers and an H-capped back. The lowest 2 layers and their H are held. It keeps the lattice constants of r²SCAN+rVV10, and was relaxed again in each layer's own cell.", "caveat": "This is the flat monohydride, whereas a wafer that was last cleaned in HF is rougher and richer in H."}, "molecule": {"formula": "C₁₄H₂₆", "smiles": "C#CCCCCCCCCCCCC", "R": "dodecyl"}, "equation": "Si–H* + R–C≡CH → Si–CH=CHR*", "notation": "* marks what is on the face, and a negative energy is downhill from the clean face and the gas. A tilt is from the face's normal, and the thickness runs from the clean face's highest atom to each molecule's highest, both other than H, and is averaged over the cell's molecules. The change of work function is that of the vacuum level over the face, against that under the slab. It leaves out band bending.", "layers": [{"molecules_per_nm²": 3.38, "area_per_molecule_Å²": 29.5, "molecules_in_the_cell": 2, "k_points": "2×2", "energy_of_the_equation_per_molecule_eV": {"rev-vdW-DF2": -2.96, "r²SCAN+rVV10": -3.06, "optB88-vdW": -3.37, "BEEF-vdW": -2.44}, "energy_per_area_in_rev-vdW-DF2_eV_per_nm²": -10.0, "change_of_work_function_eV": {"rev-vdW-DF2": -0.86, "r²SCAN+rVV10": -0.87, "optB88-vdW": -0.85, "BEEF-vdW": -0.86}, "tilt_of_each_tail_degrees": [56, 56], "thickness_Å": 10.9, "gauche_bonds_within_the_cell's_tails": 0, "each_molecule's_bonds_to_the_face_Å": ["C–Si 1.88", "C–Si 1.88"], "packings_relaxed_with_the_potential": 80, "DFT's_other_packings_above_it_eV_per_molecule": [0.02, 0.03]}], "structure_of_one_layer": {"molecules_per_nm²": 3.38, "cell_Å": [[5.436, -5.436, 0.0], [5.436, 5.436, 0.0], [0.0, 0.0, 48.0]], "atoms_Å": ["Si -0.00 -0.00 1.93 held", "H 4.63 4.63 1.01 held", "H 0.81 0.81 1.01 held", "Si 5.44 0.00 1.93 held", "H 4.63 -0.80 1.00 held", "H 6.24 0.80 1.00 held", "Si 4.08 1.36 3.29 held", "Si 4.08 -4.08 3.29 held", "Si 2.74 -0.02 4.66", "Si 8.13 0.02 4.66", "Si 6.79 1.36 6.11", "Si 1.36 1.36 5.95", "Si 5.42 0.01 7.53", "Si -0.00 0.00 7.28", "Si 4.15 -4.14 8.77", "Si 3.99 1.44 8.79", "Si 8.67 -0.50 9.99", "H 8.29 -0.10 11.39", "Si 2.21 0.49 10.05", "Si 2.72 2.72 1.93 held", "H 1.91 1.91 1.01 held", "H 3.52 3.52 1.01 held", "Si 2.72 -2.72 1.93 held", "H 7.35 1.91 1.00 held", "H 3.52 -1.91 1.00 held", "Si 1.36 -1.36 3.29 held", "Si 6.79 -1.36 3.29 held", "Si 5.46 2.70 4.66", "Si 5.41 -2.69 4.66", "Si 4.07 -1.36 6.11", "Si 4.08 4.08 5.95", "Si 2.71 -2.71 7.53", "Si 2.72 2.72 7.28", "Si 6.87 -1.42 8.77", "Si 6.71 4.15 8.79", "Si 5.96 -3.22 10.00", "H 5.58 -2.82 11.39", "Si 4.92 3.21 10.05", "C 5.28 2.68 11.81", "C 5.39 1.40 12.19", "C 5.57 0.88 13.59", "C 6.43 -0.39 13.66", "C 6.46 -1.03 15.05", "C 7.28 -2.32 15.09", "C 7.32 -2.95 16.48", "C 8.12 -4.26 16.54", "C 8.17 -4.87 17.94", "C 8.95 -6.19 18.00", "C 9.01 -6.79 19.40", "C 9.80 -8.10 19.46", "C 9.86 -8.72 20.86", "C 10.63 -10.04 20.90", "H 5.36 3.47 12.58", "H 5.31 0.61 11.42", "H 4.56 0.64 13.99", "H 5.97 1.67 14.25", "H 7.46 -0.15 13.34", "H 6.05 -1.12 12.92", "H 5.42 -1.24 15.38", "H 6.87 -0.31 15.79", "H 8.31 -2.12 14.74", "H 6.86 -3.05 14.37", "H 6.29 -3.14 16.83", "H 7.76 -2.23 17.20", "H 7.67 -4.99 15.83", "H 9.15 -4.08 16.18", "H 8.62 -4.15 18.64", "H 7.14 -5.04 18.30", "H 8.49 -6.92 17.31", "H 9.98 -6.02 17.62", "H 7.99 -6.96 19.78", "H 9.47 -6.06 20.10", "H 10.83 -7.93 19.09", "H 9.34 -8.83 18.77", "H 8.84 -8.87 21.24", "H 10.33 -8.00 21.56", "H 10.19 -10.77 20.19", "H 10.61 -10.50 21.90", "H 11.68 -9.90 20.62", "C 2.56 -0.03 11.82", "C 2.68 -1.32 12.19", "C 2.85 -1.83 13.59", "C 3.71 -3.10 13.67", "C 3.74 -3.75 15.05", "C 4.56 -5.04 15.09", "C 4.61 -5.67 16.48", "C 5.40 -6.98 16.54", "C 5.45 -7.59 17.94", "C 6.23 -8.91 18.00", "C 6.30 -9.51 19.40", "C 7.08 -10.82 19.46", "C 7.15 -11.43 20.86", "C 7.91 -12.76 20.90", "H 2.64 0.75 12.58", "H 2.59 -2.11 11.43", "H 1.85 -2.08 14.00", "H 3.26 -1.04 14.25", "H 4.74 -2.87 13.35", "H 3.33 -3.83 12.93", "H 2.70 -3.96 15.38", "H 4.15 -3.03 15.79", "H 5.59 -4.83 14.74", "H 4.14 -5.76 14.37", "H 3.57 -5.85 16.83", "H 5.04 -4.95 17.20", "H 4.95 -7.70 15.83", "H 6.43 -6.80 16.18", "H 5.90 -6.87 18.64", "H 4.42 -7.76 18.30", "H 5.77 -9.64 17.31", "H 7.26 -8.74 17.62", "H 5.27 -9.68 19.78", "H 6.75 -8.78 20.10", "H 8.11 -10.65 19.09", "H 6.63 -11.55 18.77", "H 6.12 -11.59 21.24", "H 7.62 -10.72 21.56", "H 7.47 -13.48 20.19", "H 7.89 -13.21 21.90", "H 8.97 -12.62 20.61"]}, "run_times": ["rev-vdW-DF2 relaxation of a molecule in VASP, with the learned potential PET-MAD-S choosing the steps (40 atoms): 304 s on 32 vCPUs (Intel Xeon).", "single points of a molecule in VASP, in rev-vdW-DF2, optB88-vdW, BEEF-vdW (40 atoms): 408 s on 32 vCPUs (AMD EPYC).", "single points of a molecule in VASP, in r²SCAN+rVV10 (40 atoms): 608 s on 32 vCPUs (AMD EPYC).", "search over packings with the learned potential PET-MAD-S and D3 (120 atoms): 810 s on 32 vCPUs (AMD EPYC).", "rev-vdW-DF2 relaxation in VASP, with the learned potential PET-MAD-S choosing the steps, 4 runs (120 atoms): 465 to 8,917 s each on 32 vCPUs (AMD EPYC, Intel Xeon).", "rev-vdW-DF2 relaxation in VASP, with the learned potential PET-MAD-S choosing the steps, 3 runs (40 atoms): 523 to 716 s each on 16 vCPUs (AMD EPYC).", "single points in VASP, in rev-vdW-DF2, optB88-vdW, BEEF-vdW (120 atoms): 477 s on 32 vCPUs (AMD EPYC).", "single points in VASP, in r²SCAN+rVV10, 2 runs (40 to 120 atoms): 527 to 913 s each on 32 vCPUs (AMD EPYC).", "single points in VASP, in rev-vdW-DF2, with spin (120 atoms): 481 s on 32 vCPUs (AMD EPYC).", "single points in VASP, in rev-vdW-DF2, optB88-vdW, BEEF-vdW (40 atoms): 760 s on 16 vCPUs (AMD EPYC)."]}